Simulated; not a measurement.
{"material": "amorphous As₄₀Ge₅Te₄₉S₆", "family": "chalcogenide glasses", "design": {"Ge": 5, "As": 40, "Sb": 0, "Si": 0, "Ga": 0, "chalcogens": {"Te": 89, "S": 11}}, "nominal_atomic_percent": {"As": 40, "Ge": 5, "Te": 48.95, "S": 6.05}, "method": "One small cell of this glass, which a learned potential quenched from the melt. r²SCAN-D3 in the DFT code relaxed the atoms without spin, in a cell whose volume the potential had set, and HSE06 was run on the result. A gap lies between a cell's highest filled and lowest empty levels at Γ. The gap without tail states leaves about four orbitals per hundred atoms out of each band. The formation energy is from the elements' crystals, with no correction. The quench is many orders of magnitude faster than any real melt's, and the glass has no hydrogen or pores, so a deposited film may be denser or lighter. This composition may crystallise or unmix when it is really melted. In tests r²SCAN-D3 lowered the potential's resting cells by 20 to 75 meV/atom, so the potential's structures are approximate.", "check_against_measurements": "None of these values has been checked against measurements.", "atoms_in_the_cell": {"As": 32, "Ge": 4, "S": 5, "Te": 39}, "shows_crystalline_order": false, "formation_energy_ev_per_atom": 0.07, "r2scan_gap_ev": 0.699, "r2scan_gap_without_tail_states_ev": 1.126, "hse06_gap_ev": 0.984, "hse06_gap_without_tail_states_ev": 1.487, "relaxation": {"converged": true, "steps": 28, "energy_change_ev": -1.865, "largest_force_left_ev_per_angstrom": 0.052}, "structure_from_the_learned_potential": {"cubic_cell_side_angstrom": 13.649, "positions_angstrom": {"As": [[10.844, 5.744, 9.203], [12.126, 9.214, 8.022], [2.034, 9.597, 3.964], [13.04, 11.61, 3.226], [3.45, 13.056, 12.212], [6.868, 6.481, 7.938], [8.381, 4.009, 11.87], [6.971, 4.584, 1.672], [1.07, 13.344, 3.864], [12.957, 7.147, 9.201], [8.74, 3.173, 0.574], [11.524, 1.336, 2.743], [4.319, 2.915, 10.406], [13.205, 8.284, 1.551], [8.245, 12.434, 5.042], [5.198, 7.409, 2.316], [0.03, 10.347, 5.237], [9.764, 6.976, 2.439], [1.507, 0.598, 11.202], [9.661, 9.025, 8.091], [6.995, 3.498, 3.923], [3.863, 10.827, 8.275], [5.486, 1.117, 6.344], [7.417, 7.142, 10.329], [11.081, 9.117, 2.549], [9.802, 7.743, 10.211], [0.978, 10.318, 1.823], [3.952, 9.809, 10.559], [7.003, 10.898, 1.412], [2.391, 0.702, 8.802], [10.313, 3.438, 3.35], [7.593, 0.98, 0.821]], "Ge": [[1.418, 0.439, 1.52], [13.029, 2.45, 6.097], [5.413, 3.497, 7.124], [12.72, 12.998, 8.403]], "S": [[3.701, 4.021, 8.512], [7.283, 4.232, 8.186], [9.957, 11.439, 5.821], [1.246, 12.546, 8.065], [3.478, 13.562, 0.803]], "Te": [[11.095, 4.145, 5.755], [4.768, 13.164, 9.211], [11.764, 11.048, 9.872], [12.147, 8.256, 4.815], [7.036, 9.797, 10.4], [5.325, 1.477, 3.69], [2.033, 3.066, 11.799], [8.085, 0.98, 6.589], [8.987, 10.013, 13.488], [0.518, 6.245, 7.031], [8.999, 7.081, 6.465], [13.206, 13.029, 13.583], [11.064, 4.538, 11.533], [2.681, 7.114, 13.188], [1.91, 10.925, 11.871], [11.737, 1.749, 0.124], [8.632, 7.253, 0.069], [9.36, 13.388, 2.523], [11.683, 5.212, 1.946], [7.822, 9.568, 3.566], [5.117, 4.991, 4.996], [1.467, 3.085, 4.615], [8.001, 1.788, 10.496], [8.492, 13.425, 12.309], [0.199, 5.945, 12.448], [12.545, 8.425, 12.665], [4.963, 9.402, 0.595], [1.114, 3.034, 1.835], [6.258, 9.918, 7.657], [12.141, 1.377, 9.962], [2.72, 6.54, 2.289], [0.076, 3.147, 8.545], [4.931, 3.366, 0.607], [3.235, 11.928, 4.286], [5.302, 4.874, 11.916], [5.39, 8.765, 4.617], [2.782, 7.89, 7.099], [11.841, 0.08, 6.025], [3.011, 7.464, 9.914]]}}, "structure_relaxed_by_dft": {"cubic_cell_side_angstrom": 13.649, "positions_angstrom": {"As": [[11.027, 5.895, 8.964], [11.821, 9.404, 7.632], [2.173, 9.344, 3.685], [13.112, 11.48, 3.747], [3.379, 13.12, 12.395], [6.773, 6.468, 7.753], [8.066, 3.588, 11.747], [6.798, 4.31, 1.509], [1.251, 13.072, 4.327], [12.904, 7.538, 8.988], [8.691, 3.076, 0.463], [11.685, 1.535, 2.774], [4.217, 2.961, 10.163], [13.097, 8.396, 1.409], [8.208, 12.62, 5.094], [5.608, 7.679, 2.118], [0.396, 9.818, 5.349], [9.827, 6.855, 2.41], [1.429, 0.651, 11.475], [9.41, 9.046, 7.908], [7.019, 3.39, 3.801], [3.575, 10.593, 8.175], [5.497, 1.08, 6.285], [7.476, 6.934, 10.141], [11.039, 9.004, 2.631], [9.773, 7.768, 9.987], [0.771, 10.435, 1.911], [3.788, 9.991, 10.566], [7.234, 10.977, 1.567], [2.281, 0.762, 9.111], [10.377, 3.588, 3.251], [7.815, 0.736, 0.773]], "Ge": [[1.382, 0.212, 2.001], [13.1, 2.5, 6.161], [5.379, 3.528, 6.945], [12.515, 13.218, 8.433]], "S": [[3.614, 4.068, 8.32], [7.189, 4.226, 8.108], [9.995, 11.658, 5.783], [1.048, 12.788, 8.1], [3.345, 13.432, 0.998]], "Te": [[11.187, 4.213, 5.687], [4.509, 12.966, 9.12], [11.421, 11.185, 9.595], [12.413, 7.859, 4.657], [6.862, 9.483, 10.443], [5.476, 1.307, 3.617], [2.117, 3.257, 11.694], [8.103, 1.058, 6.657], [9.068, 9.983, 13.564], [0.672, 6.397, 7.027], [8.929, 7.006, 6.323], [13.135, 12.868, 0.456], [11.257, 4.926, 11.467], [2.39, 8.041, 13.331], [1.672, 11.213, 11.676], [12.059, 1.795, 0.153], [8.649, 7.307, 0.072], [9.542, 13.443, 2.537], [11.736, 5.182, 1.689], [7.926, 9.501, 3.703], [5.28, 5.1, 4.86], [1.776, 3.064, 5.039], [7.166, 1.237, 10.841], [8.983, 13.446, 12.249], [13.588, 6.197, 12.235], [12.499, 8.738, 12.501], [5.068, 9.782, 0.677], [0.945, 2.824, 2.394], [6.147, 9.954, 7.778], [11.895, 1.584, 9.968], [3.445, 6.34, 1.563], [0.012, 3.267, 8.618], [4.827, 2.961, 0.42], [3.399, 11.525, 4.396], [5.635, 4.698, 12.036], [5.444, 8.808, 4.634], [3.127, 7.601, 7.381], [11.688, 0.225, 6.018], [3.014, 7.469, 10.41]]}}, "run_times": ["a learned potential's quench at 0.5 K/ps in LAMMPS, 4 melts to a run, 4 runs (399 to 400 atoms): 6,869 to 7,013 s each on 4 vCPUs (AMD EPYC).", "a learned potential's quench of 6 small cells in LAMMPS (80 atoms): 196 s on 4 vCPUs (AMD EPYC).", "r²SCAN-D3 relaxation, 6 runs (79 to 81 atoms): 164 to 427 s each on 16 vCPUs (AMD EPYC).", "r²SCAN-D3 single point, 6 runs (79 to 81 atoms): 15 to 19 s each on 16 vCPUs (AMD EPYC, Intel Xeon).", "HSE06 single point, 6 runs (79 to 81 atoms): 43 to 55 s each on 16 vCPUs (AMD EPYC, Intel Xeon)."]}